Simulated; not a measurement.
{"formula": "Sr10Ca", "space_group": "C2/m", "property": "plasma frequency and Fermi velocity", "method": {"name": "r²SCAN", "program": "The DFT code and BoltzTraP2 26.3.1", "known_error": "In our tests on 28 metals, its plasma frequencies missed the measured ones by 13% in the median and were mostly too high, most of all in the magnets Fe and FeSn, at 1.7 and 2.6 times the measured."}, "notes": ["BoltzTraP2 interpolated the bands from 5636 irreducible k-points. The sums over the Fermi surface are at 300 K, without spin–orbit coupling. The plasma frequency is Drude's, unscreened. All electrons are taken to have one mean free path λ, which isn't calculated. Correlations that make electrons heavier are left out.", "These are the figures of the magnetic order that is given, and can change much with that order."], "caution": "The crystal's structure or ground state is in some doubt; see the notes after the results.", "values": {"plasma_frequency_eV": 3.07, "rms_fermi_velocity_1e5_m_per_s": 5.44, "resistivity_times_mean_free_path_1e-16_ohm_m2": 29.6, "lowest_plasma_frequency_eV": 2.96, "highest_plasma_frequency_eV": 3.17, "resistivity_times_mean_free_path_along_best_axis_1e-16_ohm_m2": 27.8, "resistivity_times_mean_free_path_along_worst_axis_1e-16_ohm_m2": 31.9}, "structure": {"cell": {"a": 21.885, "b": 6.066, "c": 9.585, "beta": 105.33}, "sites": [["Sr", "4i", 0.0898, 0, 0.4481], ["Sr", "4i", 0.1798, 0, 0.9087], ["Sr", "4i", 0.2739, 0, 0.3645], ["Sr", "4i", 0.3655, 0, 0.823], ["Sr", "4i", 0.4559, 0, 0.2696], ["Ca", "2a", 0, 0, 0]], "relaxed_in": "r²SCAN", "starting_structure": "a guess, made by putting other elements into another crystal's structure, and relaxing or resizing it with learned potentials"}, "ground_state": {"method": "r²SCAN", "program": "dft", "energy_above_hull_meV_per_atom": 9, "magnetic_order": "ferromagnetic"}, "notes_on_the_results": {"notes": ["The plasma frequency is 3.17 eV along b, 3.08 at 7° from the normal to the bc plane and 2.96 at 7° from c, with a root mean square of 3.07.", "The resistivity times λ is 27.8 × 10⁻¹⁶ Ω m² along b, 29.2 at 6° from the normal to the bc plane and 31.9 at 6° from c, with a harmonic mean of 29.6.", "The mean plasma frequency is 2.32 eV for the majority spin and 2.01 eV for the minority spin, which add in squares. In these sums the two spins have 0.32 and 0.36 states per eV and atom, with root-mean-square velocities of 5.98 and 4.91 × 10⁵ m/s. With one relaxation time, the current's spin polarisation is 14%, in favour of the majority spin.", "The remaining notes are on the crystal's structure and ground state.", "DFT often gives a metal weak moments that the real one lacks, so this one's may not be real."]}, "run_times": {"this_property": ["r²SCAN single point with band energies, 18 runs (11 atoms, 160 k-points, spin-polarised): from 59 s (bands at 40 k-points) to 2.8 min (bands at 939 k-points) on 16 vCPUs (AMD EPYC), summing to 34 min.", "BoltzTraP2, band interpolation and Boltzmann transport, 5 runs (11 atoms): from 4 s (23 bands, 40 irreducible k-points) to 28 s (24 bands, 2,119 irreducible k-points) on 4 vCPUs (AMD EPYC), summing to 53 s.", "BoltzTraP2, band interpolation and Boltzmann transport (11 atoms, 24 bands, 5,636 irreducible k-points): 73 s on 32 vCPUs (AMD EPYC).", "Together these used 9.7 vCPU-hours."]}}